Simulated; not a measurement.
{"material": "R-3m PdCoO₂(01-12) on C2/m SrBi₂O₄(100)", "family": "metals on semiconductors and insulators", "design": {"substrate": "SrBi2O4", "film": "PdCoO2", "fit": 1}, "method": "One abrupt interface between two stoichiometric slabs in vacuum, at 0 K, with the film strained to the substrate. Indices are on the axes of each space group's standard setting. Each crystal was relaxed beforehand in r²SCAN+rVV10 in VASP. The learned potential PET-MAD ranked its faces and endings, and with D3 chose the arrangement, and but for magnetic metals and some other magnets set the film's thinning and inner displacements and each slab's far face, which DFT holds as they are. r²SCAN+rVV10 in our DFT code (PAW, 480 eV, dipole correction) relaxed up to 6 Å on each side of the interface, and the same atoms of each slab alone, for up to three pairs of endings. The values are those of the pair with the highest work of separation less the cost of its two cuts, which is the potential's less what the bare slabs gain in DFT. Band edges are those of the unstrained bulk crystals in HSE06, plus any spin–orbit shift from r²SCAN in VASP, lined up by the atoms' potentials in each slab's middle, and followed to the interface along any field there.", "check_against_measurements": {"summary": "The barriers were compared with published measurements on 249 pairs, whatever face was measured and with a pair's two barriers related by its measured gap, and were 0.45 eV off for electrons and 0.53 for holes (root mean square), with the largest misses on wide gaps. Their differences between two substrates under one metal beat predicting none, though for electrons only narrowly without the gaps of over 5 eV, but those between two metals on one substrate didn't: they were 0.44 eV off against 0.38, though 70% of those measured at 0.2 eV or more had the right sign. The works were compared with those of 62 pairs, mostly from liquid drops on ceramics or glass and then raised by 28% (the median by which the solid metals' calculated surface energies exceed their liquids' measured surface tensions), and were 0.76 J/m² too high on average, most of all on nitrides, SiC and diamond, and their differences were worse than predicting none (1.04 against 0.54 J/m²). The dipole is unchecked. Where two metals' barriers were calculated to differ by 0.65 eV or more, the measured difference was typically a third of that, so a ranking of metals is the calculation's, and may not hold in real contacts. The 25 electron barriers that were calculated at 0.6 eV or less, with 1.5 eV or more for holes, were 0.5 eV too low on average. About a fifth of the library was added after this comparison: most of its magnets, ordered alloys and semimetals, every crystal of over 24 atoms, and those with Pr, Nd or a noble gas. Eleven electron barriers with those metals, seven of them Cr's, were then 0.77 eV off, or 0.43 without Cr on BN, which was 2.2 eV too low. Three more were stopped unfinished.", "properties": {"electron barrier": {"bar": "missed, with an error in a change of substrate of 0.63 eV, against a bar of 0.40 and 1.31 for predicting no change", "least_change_taken_as_resolved": "0.65 eV"}, "hole barrier": {"bar": "missed, with an error in a change of substrate of 0.80 eV, against a bar of 0.40 and 1.71 for predicting no change", "least_change_taken_as_resolved": "0.8 eV"}}, "failed": {"a barrier's change between two metals on one substrate": "an error of 0.44 eV, against a bar of 0.40 and 0.38 for predicting no change", "work of separation": "an error in a change of 1.04 J/m², against a bar of 0.45 and 0.54 for predicting no change"}}, "warnings": ["Nothing tests how far the two crystals would react in time, or whether this interface could be grown. Other faces, endings or oxygen contents can give very different values."], "caution": "Some of these results are doubtful; see the notes after them.", "substrate": {"formula": "SrBi2O4", "space_group": "C2/m", "lattice_lengths_A": [19.207, 4.337, 6.036], "face": "(100)", "cells_in_the_ending": 1, "outer_planes_before_relaxing": "BiO₂, Bi at 0.4 Å, O at 1.9 Å, O at 2.5 Å", "on_the_relaxed_bare_face": "each element's outermost atom lies at a depth of 0.0 Å for Bi, 0.3 Å for O and 3.1 Å for Sr", "hse06_gap_eV": 3.53, "r2scan_rvv10_gap_without_spin_orbit_coupling_eV": 2.99, "spin_orbit_coupling_included": true, "bare_ionisation_energy_eV": 5.38, "bare_electron_affinity_eV": 1.85}, "film": {"formula": "PdCoO2", "space_group": "R-3m", "lattice_lengths_A": [2.817, 2.817, 17.74], "face": "(01-12)", "cells_in_the_ending": 1, "outer_planes_before_relaxing": "O, PdCo at 0.5 Å, O at 1.1 Å, O at 2.4 Å", "on_the_relaxed_bare_face": "each element's outermost atom lies at a depth of 0.0 Å for O, 0.5 Å for Co and 0.6 Å for Pd", "note": "The lattice lengths are the unstrained crystal's, and the bare levels the strained film's.", "bare_work_function_eV": 5.07}, "fit": "3 cells of PdCoO₂(01-12) on 2 of SrBi₂O₄(100), with [01-1-1] along [001], in 52.4 Å² and 116 atoms; the film is strained by +2.6% and −1.6% in the plane and −0.3% along its normal", "values": {"electron_barrier_eV": 0.93, "hole_barrier_eV": 2.6, "work_of_separation_J_per_m2": 0.74, "shortest_distance_across_A": 1.94, "interface_dipole_eV": 2.29}, "standard_errors": {}, "definitions": {"electron_barrier_eV": "The substrate's conduction edge less the Fermi level.", "hole_barrier_eV": "The Fermi level less the substrate's valence edge.", "work_of_separation_J_per_m2": "The energy to part the interface into two relaxed slabs, with the film still strained.", "shortest_distance_across_A": "The shortest distance between an atom of the substrate and one of the film.", "interface_dipole_eV": "How far joining raises the film's levels against the substrate's, from where a common vacuum level puts them."}, "search": ["the learned potential PET-MAD, with D3's dispersion, relaxed 32 placings, and has a work of separation of 0.71 J/m² for this one", "SrBi₂O₄ ends, before relaxing and in one cell of its face, in BiO₂, Bi at 0.4 Å, O at 1.9 Å, O at 2.5 Å", "PdCoO₂ ends, before relaxing and in one cell of its face, in O, PdCo at 0.5 Å, O at 1.1 Å, O at 2.4 Å"], "other_endings": [], "bonding": "shortest distance across 1.94 Å (Co–O, the film's atom first); contacts within 1.17 times their covalent radii and 0.7 Å of both atoms' shortest: Co–O 1.9 per nm² at 1.94 Å, Co–Bi 3.8 per nm² at 2.75 Å, Pd–Bi 1.9 per nm² at 3.19 Å", "structure": {"cell_A": [[0.0, 6.036, 0.0], [-8.675, 0.0, 0.0], [0.0, 0.0, 43.2]], "symbols": "Bi O O Bi O O Sr Sr O O Bi O O Bi Bi O O Bi O O Sr Sr O O Bi O O Bi Bi O O Bi O O Sr Sr O O Bi O O Bi Bi O O Bi O O Sr Sr O O Bi O O Bi O Co Pd O O Co Pd O O Co Pd O O Co Pd O O Co Pd O O Co Pd O O Co Pd O O Co Pd O O Co Pd O O Co Pd O O Co Pd O O Co Pd O O Co Pd O O Co Pd O O Co Pd O", "substrate_atoms": 56, "positions_from_the_learned_potential_A": [[-2.17, 3.1, 7.26], [-4.33, 3.73, 7.55], [-2.17, 5.21, 7.6], [-4.34, 5.89, 7.68], [-2.17, 2.38, 9.15], [-8.67, 5.84, 9.7], [-4.34, 3.43, 10.32], [-2.17, 0.56, 10.84], [-2.17, 4.19, 11.47], [-4.34, 1.6, 12.01], [-2.17, 4.11, 13.48], [-4.34, 4.8, 13.63], [-2.17, 0.24, 13.63], [-0.0, 0.89, 13.92], [-4.34, 3.79, 16.81], [-2.17, 4.43, 17.09], [-4.34, 5.92, 17.1], [-2.17, 0.56, 17.25], [-0.0, 3.08, 18.72], [-2.16, 0.52, 19.28], [-2.2, 4.13, 19.89], [-4.34, 1.21, 20.37], [-4.34, 4.91, 20.93], [-2.7, 2.55, 21.89], [-0.0, 4.93, 22.98], [-2.31, 5.57, 22.92], [-4.34, 1.48, 24.24], [-2.17, 1.51, 23.58], [-6.51, 3.1, 7.26], [-8.67, 3.73, 7.55], [-6.5, 5.21, 7.6], [-0.0, 5.89, 7.68], [-6.5, 2.38, 9.15], [-4.34, 5.84, 9.7], [-8.67, 3.43, 10.32], [-6.5, 0.56, 10.84], [-6.51, 4.19, 11.47], [-8.67, 1.6, 12.01], [-6.51, 4.11, 13.48], [-8.67, 4.8, 13.63], [-6.51, 0.24, 13.63], [-4.34, 0.89, 13.92], [-8.67, 3.79, 16.81], [-6.51, 4.43, 17.09], [-8.67, 5.92, 17.1], [-6.51, 0.56, 17.25], [-4.34, 3.08, 18.72], [-6.52, 0.52, 19.28], [-6.48, 4.13, 19.89], [-0.0, 1.17, 20.28], [-0.0, 4.77, 20.95], [-5.97, 2.56, 21.9], [-4.35, 4.29, 22.86], [-6.36, 5.57, 22.92], [-8.67, 1.05, 22.79], [-6.5, 1.51, 23.59], [-2.89, 4.79, 35.94], [-1.44, 5.8, 35.4], [-2.89, 2.92, 35.36], [-2.89, 0.96, 34.94], [-1.44, 5.42, 33.6], [-2.89, 0.49, 33.09], [-1.44, 3.5, 33.06], [-1.44, 1.59, 32.55], [-2.89, 6.02, 31.27], [-1.44, 1.09, 30.74], [-2.89, 4.11, 30.74], [-2.89, 2.2, 30.21], [-1.45, 0.58, 28.93], [-2.9, 1.69, 28.38], [-1.44, 4.7, 28.42], [-1.44, 2.79, 27.87], [-2.89, 1.18, 26.57], [-1.45, 2.34, 26.07], [-2.89, 5.26, 26.13], [-2.89, 3.41, 25.52], [-5.78, 4.79, 35.94], [-4.34, 5.8, 35.4], [-5.78, 2.92, 35.36], [-5.78, 0.96, 34.94], [-4.34, 5.42, 33.6], [-5.78, 0.49, 33.09], [-4.34, 3.5, 33.06], [-4.34, 1.59, 32.55], [-5.78, 6.02, 31.27], [-4.34, 1.09, 30.74], [-5.78, 4.11, 30.74], [-5.78, 2.2, 30.21], [-4.34, 0.59, 28.93], [-5.78, 1.69, 28.38], [-4.33, 4.7, 28.41], [-4.34, 2.8, 27.83], [-5.78, 1.18, 26.57], [-4.34, 2.28, 25.99], [-5.78, 5.26, 26.13], [-5.78, 3.41, 25.52], [-8.67, 4.79, 35.94], [-7.23, 5.8, 35.4], [-8.67, 2.92, 35.36], [-8.67, 0.96, 34.94], [-7.23, 5.42, 33.6], [-8.67, 0.49, 33.09], [-7.23, 3.5, 33.06], [-7.23, 1.59, 32.55], [-8.67, 6.02, 31.27], [-7.23, 1.09, 30.74], [-8.67, 4.11, 30.74], [-8.67, 2.19, 30.21], [-7.23, 0.58, 28.93], [-0.0, 1.68, 28.39], [-7.23, 4.7, 28.43], [-7.23, 2.79, 27.87], [-8.67, 1.18, 26.56], [-7.23, 2.34, 26.07], [-8.67, 5.27, 26.13], [-8.67, 3.39, 25.54]], "relaxed_positions_A": [[-2.17, 3.1, 7.26], [-4.33, 3.73, 7.55], [-2.17, 5.21, 7.6], [-4.34, 5.89, 7.68], [-2.17, 2.38, 9.15], [-8.67, 5.84, 9.7], [-4.34, 3.43, 10.32], [-2.17, 0.56, 10.84], [-2.17, 4.19, 11.47], [-4.34, 1.6, 12.01], [-2.17, 4.11, 13.48], [-4.34, 4.8, 13.63], [-2.17, 0.24, 13.63], [0.0, 0.89, 13.92], [-4.34, 3.79, 16.81], [-2.17, 4.43, 17.09], [-4.34, 5.92, 17.1], [-2.17, 0.56, 17.25], [0.0, 3.08, 18.72], [-2.16, 0.54, 19.27], [-2.2, 4.13, 19.91], [-4.34, 1.21, 20.41], [-4.34, 4.89, 20.9], [-2.71, 2.58, 21.91], [-0.01, 4.95, 22.96], [-2.31, 5.59, 22.81], [-4.33, 1.56, 24.24], [-2.18, 1.49, 23.6], [-6.51, 3.1, 7.26], [-8.67, 3.73, 7.55], [-6.5, 5.21, 7.6], [-0.0, 5.89, 7.68], [-6.5, 2.38, 9.15], [-4.34, 5.84, 9.7], [-8.67, 3.43, 10.32], [-6.5, 0.56, 10.84], [-6.51, 4.19, 11.47], [-8.67, 1.6, 12.01], [-6.51, 4.11, 13.48], [-8.67, 4.8, 13.63], [-6.51, 0.24, 13.63], [-4.34, 0.89, 13.92], [-8.67, 3.79, 16.81], [-6.51, 4.43, 17.09], [-8.67, 5.92, 17.1], [-6.51, 0.56, 17.25], [-4.34, 3.08, 18.72], [-6.52, 0.54, 19.27], [-6.48, 4.13, 19.91], [-0.0, 1.16, 20.29], [-0.0, 4.77, 20.92], [-5.95, 2.58, 21.92], [-4.34, 4.26, 22.83], [-6.35, 5.59, 22.8], [-8.67, 1.07, 22.77], [-6.49, 1.48, 23.6], [-2.89, 4.82, 35.98], [-1.44, 5.83, 35.44], [-2.89, 2.95, 35.39], [-2.89, 0.99, 34.98], [-1.44, 5.45, 33.64], [-2.89, 0.52, 33.13], [-1.44, 3.53, 33.1], [-1.44, 1.62, 32.59], [-2.89, 6.05, 31.3], [-1.44, 1.12, 30.78], [-2.89, 4.14, 30.78], [-2.89, 2.23, 30.24], [-1.44, 0.61, 28.96], [-2.89, 1.73, 28.42], [-1.44, 4.74, 28.45], [-1.44, 2.83, 27.9], [-2.89, 1.23, 26.61], [-1.44, 2.38, 26.09], [-2.88, 5.31, 26.16], [-2.88, 3.45, 25.53], [-5.78, 4.82, 35.98], [-4.33, 5.83, 35.44], [-5.78, 2.95, 35.39], [-5.78, 0.99, 34.98], [-4.33, 5.45, 33.64], [-5.78, 0.52, 33.13], [-4.33, 3.53, 33.1], [-4.33, 1.62, 32.59], [-5.78, 6.05, 31.3], [-4.33, 1.12, 30.78], [-5.78, 4.14, 30.78], [-5.78, 2.23, 30.24], [-4.33, 0.62, 28.96], [-5.77, 1.73, 28.42], [-4.33, 4.73, 28.45], [-4.33, 2.84, 27.87], [-5.78, 1.23, 26.61], [-4.33, 2.34, 26.02], [-5.79, 5.31, 26.16], [-5.79, 3.45, 25.53], [-8.67, 4.82, 35.98], [-7.22, 5.83, 35.44], [-8.67, 2.95, 35.39], [-8.67, 0.99, 34.98], [-7.22, 5.45, 33.64], [-8.67, 0.52, 33.13], [-7.22, 3.53, 33.1], [-7.22, 1.62, 32.59], [-8.67, 6.05, 31.3], [-7.23, 1.12, 30.78], [-8.67, 4.14, 30.78], [-8.67, 2.23, 30.24], [-7.22, 0.61, 28.96], [0.0, 1.72, 28.42], [-7.23, 4.74, 28.45], [-7.23, 2.83, 27.9], [-8.67, 1.23, 26.6], [-7.22, 2.38, 26.09], [-8.67, 5.31, 26.13], [-8.67, 3.42, 25.54]], "largest_force_eV_per_A": 0.045}, "notes_on_the_results": {"known_limit": "Against measurements of liquid metals on crystals with a gap, this method's works of separation did worse than predicting no change. They are those of ideal, clean faces, and can be many times the measured ones, above all on diamond, SiC and nitrides. Our DFT code often warns that a k-mesh, which is shifted off Γ, lacks the crystal's symmetry. For 107 bulk crystals with that warning, the HSE06 gaps were within 0.1 eV of VASP's. Its effect on the slabs is untested. ", "warnings": ["The joined cell has rearranged, moving an atom of O in SrBi₂O₄ by 1.2 Å, and another search could end elsewhere."]}, "run_times": ["structure search with the learned potential PET-MAD and D3 (116 atoms): 161 s on 16 vCPUs (Intel Xeon).", "r²SCAN+rVV10 potentials and edges of a bulk crystal in our DFT code (14 atoms): 9 s on 16 vCPUs (AMD EPYC).", "HSE06 band edges of a bulk crystal in our DFT code (14 atoms): 13 s on 16 vCPUs (AMD EPYC).", "r²SCAN+rVV10 relaxation of a slab in our DFT code, 3 runs (56 to 116 atoms): 59 to 1,148 s each on 16 vCPUs (AMD EPYC, Intel Xeon).", "r²SCAN+rVV10 single point of a slab in our DFT code, 3 runs (56 to 116 atoms): 35 to 343 s each on 16 vCPUs (AMD EPYC, Intel Xeon)."]}